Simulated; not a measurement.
{"material": "I-42m Cu₂ZnGeS₄(110) on F-43m AlSb(110)", "family": "junctions of semiconductors and insulators", "design": {"substrate": "AlSb", "film": "Cu2ZnGeS4", "fit": 1}, "method": "One abrupt interface between two stoichiometric slabs in vacuum, at 0 K, with the film strained to the substrate. Indices are on the axes of each space group's standard setting. Each crystal was relaxed beforehand in r²SCAN+rVV10 in VASP. The learned potential PET-MAD ranked its faces and endings, and with D3 chose the arrangement, and but for magnetic metals and some other magnets set the film's thinning and inner displacements and each slab's far face, which DFT holds as they are. r²SCAN+rVV10 in our DFT code (PAW, 480 eV, dipole correction) relaxed up to 6 Å on each side of the interface, and the same atoms of each slab alone, for up to three pairs of endings. The values are those of the pair with the highest work of separation less the cost of its two cuts, which is the potential's less what the bare slabs gain in DFT. Band edges are those of the unstrained bulk crystals in HSE06, plus any spin–orbit shift from r²SCAN in VASP, lined up by the atoms' potentials in each slab's middle, and followed to the interface along any field there.", "check_against_measurements": {"summary": "The valence offsets were compared with published measurements on 103 pairs, whatever face was measured, and the conduction offsets on 40, many of them derived from measured gaps. They were 0.91 and 0.93 eV off (root mean square). Half of the valence offsets were within 0.38 eV, but 19 missed by over 1 eV, and the worst by 3.9 eV. Sorted afterwards, those with a face that is said to be made neutral by a partly filled plane, or with a warning of a field, did no better than predicting no change, and those with a gap of over 6 eV were about 1.2 eV off. The work and the dipole are unchecked. About a fifth of the library was added after this comparison: most of its magnets, ordered alloys and semimetals, every crystal of over 24 atoms, and those with Pr, Nd or a noble gas.", "properties": {"valence offset": {"bar": "missed, with a mean error in a change of 0.92 eV, against a bar of 0.35 and 1.76 for predicting no change", "least_change_taken_as_resolved": "0.95 eV"}, "conduction offset": {"bar": "missed, with a mean error in a change of 0.70 eV, against a bar of 0.35 and 1.42 for predicting no change", "least_change_taken_as_resolved": "0.95 eV"}}}, "known_limit": "Our DFT code often warns that a k-mesh, which is shifted off Γ, lacks the crystal's symmetry. For 107 bulk crystals with that warning, the HSE06 gaps were within 0.1 eV of VASP's. Its effect on the slabs is untested.", "warnings": ["Nothing tests how far the two crystals would react in time, or whether this interface could be grown. Other faces, endings or oxygen contents can give very different values."], "caution": "Some of these results are doubtful; see the notes after them.", "substrate": {"formula": "AlSb", "space_group": "F-43m", "lattice_lengths_A": [6.165, 6.165, 6.165], "face": "(110)", "cells_in_the_ending": 1, "outer_planes_before_relaxing": "AlSb, AlSb at 2.2 Å", "on_the_relaxed_bare_face": "each element's outermost atom lies at a depth of 0.0 Å for Sb and 0.8 Å for Al", "hse06_gap_eV": 1.55, "r2scan_rvv10_gap_without_spin_orbit_coupling_eV": 1.45, "spin_orbit_coupling_included": true, "bare_ionisation_energy_eV": 5.07, "bare_electron_affinity_eV": 3.51}, "film": {"formula": "Cu2ZnGeS4", "space_group": "I-42m", "lattice_lengths_A": [5.262, 5.262, 10.58], "face": "(110)", "cells_in_the_ending": 1, "outer_planes_before_relaxing": "CuS, ZnGeS₂ at 1.9 Å (the cut goes through a plane of Cu₂S₂, and leaves it partly filled, with CuS)", "on_the_relaxed_bare_face": "each element's outermost atom lies at a depth of 0.0 Å for S, 0.8 Å for Cu, 1.9 Å for Ge and 2.4 Å for Zn", "note": "The lattice lengths are the unstrained crystal's, and the bare levels the strained film's.", "hse06_gap_eV": 1.66, "r2scan_rvv10_gap_without_spin_orbit_coupling_eV": 0.8, "spin_orbit_coupling_included": true, "bare_ionisation_energy_eV": 6.16, "bare_electron_affinity_eV": 4.5}, "fit": "2 cells of Cu₂ZnGeS₄(110) on 3 of AlSb(110), with [1-10] along [1-1-2], in 80.6 Å² and 162 atoms; the film is strained by +1.5% and +0.9% in the plane and −0.9% along its normal", "values": {"valence_offset_eV": -0.66, "conduction_offset_eV": -0.55, "work_of_separation_J_per_m2": 0.87, "shortest_distance_across_A": 2.31, "interface_dipole_eV": 0.43, "alignment": "staggered (type II), with the lower conduction edge in Cu₂ZnGeS₄ and the higher valence edge in AlSb"}, "standard_errors": {}, "definitions": {"valence_offset_eV": "The film's valence edge less the substrate's.", "conduction_offset_eV": "The film's conduction edge less the substrate's.", "work_of_separation_J_per_m2": "The energy to part the interface into two relaxed slabs, with the film still strained.", "shortest_distance_across_A": "The shortest distance between an atom of the substrate and one of the film.", "interface_dipole_eV": "How far joining raises the film's levels against the substrate's, from where a common vacuum level puts them."}, "search": ["the learned potential PET-MAD, with D3's dispersion, relaxed 32 placings, and has a work of separation of 0.87 J/m² for this one", "AlSb ends, before relaxing and in one cell of its face, in AlSb, AlSb at 2.2 Å", "Cu₂ZnGeS₄ ends, before relaxing and in one cell of its face, in CuS, ZnGeS₂ at 1.9 Å (the cut goes through a plane of Cu₂S₂, and leaves it partly filled, with CuS)"], "other_endings": [], "bonding": "shortest distance across 2.31 Å (S–Al, the film's atom first); contacts within 1.17 times their covalent radii and 0.7 Å of both atoms' shortest: S–Al 2.5 per nm² at 2.31–2.33 Å, Cu–Sb 2.5 per nm² at 2.45–2.46 Å, Zn–Sb 1.2 per nm² at 2.86 Å", "structure": {"cell_A": [[4.359, 6.165, 0.0], [-8.719, 6.165, 0.0], [0.0, 0.0, 60.48]], "symbols": "Al Sb Al Sb Al Sb Al Sb Al Sb Al Sb Al Sb Al Sb Al Sb Al Sb Al Sb Al Sb Al Sb Al Sb Al Sb Al Sb Al Sb Al Sb Al Sb Al Sb Al Sb Al Sb Al Sb Al Sb Al Sb Al Sb Al Sb Al Sb Al Sb Al Sb Al Sb Al Sb Al Sb Cu S Zn Ge S S S Cu Cu S Zn Ge S S S Cu Cu S Zn Ge S S S Cu Cu S Zn Ge S S S Cu Cu S Zn Ge S S S Cu Cu S Zn Ge S S S Cu Cu S Zn Ge S S S Cu Cu S Zn Ge S S S Cu Cu S Zn Ge S S S Cu Cu S Zn Ge S S S Cu Cu S Zn Ge S S S Cu Cu S Zn Ge S S S Cu", "substrate_atoms": 66, "positions_from_the_learned_potential_A": [[-4.37, 6.65, 8.15], [-2.18, 7.9, 7.34], [-2.18, 9.22, 9.67], [-4.36, 10.77, 9.8], [-4.36, 6.19, 11.96], [-2.18, 7.74, 11.92], [-2.18, 9.25, 14.12], [-4.36, 10.79, 14.12], [-4.36, 6.17, 16.3], [-2.18, 7.71, 16.3], [-2.18, 9.25, 18.48], [-4.36, 10.79, 18.48], [-4.36, 6.17, 20.66], [-2.18, 7.71, 20.66], [-2.18, 9.25, 22.84], [-4.36, 10.79, 22.84], [-4.37, 6.11, 25.05], [-2.23, 7.71, 25.02], [-2.22, 9.09, 27.31], [-4.37, 10.72, 27.16], [-4.57, 6.13, 29.3], [-2.3, 7.52, 29.46], [-0.01, 0.49, 8.15], [-6.54, 7.9, 7.34], [-6.54, 9.22, 9.67], [0.0, 4.61, 9.8], [-0.0, 0.02, 11.96], [-6.54, 7.74, 11.92], [-6.54, 9.25, 14.12], [0.0, 4.62, 14.12], [0.0, 0.0, 16.3], [-6.54, 7.71, 16.3], [-6.54, 9.25, 18.48], [0.0, 4.62, 18.48], [-8.72, 6.17, 20.66], [-6.54, 7.71, 20.66], [2.18, 3.08, 22.84], [0.0, 4.62, 22.84], [4.33, 6.16, 25.01], [-6.54, 7.65, 24.92], [2.12, 3.13, 26.98], [0.02, 4.72, 27.14], [-0.15, 0.37, 28.89], [-6.59, 7.77, 29.08], [-0.01, 6.65, 8.15], [-2.18, 1.73, 7.34], [-2.18, 3.06, 9.67], [-4.36, 4.61, 9.8], [-0.0, 6.19, 11.96], [-2.18, 1.57, 11.92], [-2.18, 3.08, 14.12], [-4.36, 4.62, 14.12], [0.0, 6.17, 16.3], [-2.18, 1.54, 16.3], [-2.18, 3.08, 18.48], [-4.36, 4.62, 18.48], [0.0, 6.17, 20.66], [-2.18, 1.54, 20.66], [-2.18, 3.08, 22.84], [-4.36, 4.62, 22.84], [-0.0, 6.24, 24.98], [-2.16, 1.6, 25.11], [-2.13, 3.15, 27.35], [-4.42, 4.51, 27.21], [0.1, 6.29, 29.29], [-2.18, 1.82, 29.7], [3.59, 6.28, 52.39], [-1.22, 2.02, 53.14], [-6.75, 5.98, 50.71], [-2.18, 2.5, 51.27], [-6.55, 8.14, 51.32], [-4.35, 10.99, 51.07], [-1.08, 1.85, 49.36], [1.11, 2.52, 49.37], [3.24, 5.74, 49.27], [-5.41, 4.87, 49.22], [-2.19, 2.6, 47.45], [-6.54, 5.69, 47.45], [-4.33, 11.13, 47.45], [-6.58, 7.95, 47.45], [-5.43, 4.9, 45.66], [3.25, 5.7, 45.6], [1.07, 2.61, 45.6], [-1.07, 1.81, 45.55], [-6.55, 5.69, 43.76], [-2.18, 2.6, 43.76], [-6.51, 8.05, 43.76], [-4.4, 11.03, 43.76], [-1.07, 1.81, 41.97], [1.07, 2.61, 41.92], [3.25, 5.7, 41.91], [-5.43, 4.9, 41.86], [-2.19, 2.6, 40.07], [-6.54, 5.69, 40.07], [-4.33, 11.13, 40.07], [-6.58, 7.95, 40.07], [-5.43, 4.9, 38.28], [3.25, 5.7, 38.23], [1.07, 2.61, 38.22], [-1.07, 1.81, 38.17], [-6.6, 5.7, 36.43], [-2.16, 2.58, 36.33], [-6.52, 8.05, 36.41], [-4.45, 11.05, 36.32], [-1.09, 1.8, 34.46], [1.0, 2.64, 34.63], [3.35, 5.63, 34.32], [-5.44, 4.92, 34.57], [-4.47, 9.1, 33.09], [-6.44, 5.71, 32.73], [-4.24, 11.25, 32.39], [-6.5, 7.99, 32.86], [-5.13, 4.85, 31.14], [-1.2, 8.83, 31.23], [-2.95, 6.28, 52.39], [-3.4, 8.19, 53.14], [-0.21, 5.98, 50.71], [-4.36, 8.67, 51.27], [-0.01, 8.14, 51.32], [-2.17, 4.82, 51.07], [-3.26, 8.01, 49.36], [-1.07, 8.68, 49.37], [-3.3, 5.74, 49.27], [1.13, 4.87, 49.22], [-4.37, 8.77, 47.45], [-0.0, 5.69, 47.45], [-2.15, 4.96, 47.45], [-0.04, 7.95, 47.45], [1.11, 4.9, 45.66], [-3.29, 5.7, 45.6], [-1.11, 8.78, 45.6], [-3.25, 7.98, 45.55], [-0.01, 5.69, 43.76], [-4.36, 8.77, 43.76], [0.03, 8.05, 43.76], [-2.22, 4.87, 43.76], [-3.25, 7.98, 41.97], [-1.11, 8.78, 41.92], [-3.28, 5.7, 41.91], [1.11, 4.9, 41.86], [-4.37, 8.77, 40.07], [-0.0, 5.69, 40.07], [-2.15, 4.96, 40.07], [-0.04, 7.95, 40.07], [1.11, 4.9, 38.28], [-3.29, 5.7, 38.23], [-1.11, 8.78, 38.22], [-3.25, 7.98, 38.17], [0.0, 5.69, 36.4], [-4.38, 8.78, 36.42], [0.05, 8.04, 36.41], [-2.21, 4.86, 36.37], [-3.24, 7.97, 34.64], [-1.14, 8.83, 34.63], [-3.28, 5.65, 34.51], [1.15, 4.9, 34.52], [-2.22, 2.67, 32.47], [-0.11, 5.66, 32.82], [-2.21, 5.01, 32.61], [-0.03, 7.92, 32.87], [0.91, 4.92, 31.0], [1.41, 2.82, 31.1]], "relaxed_positions_A": [[-4.37, 6.65, 8.15], [-2.18, 7.9, 7.34], [-2.18, 9.22, 9.67], [-4.36, 10.77, 9.8], [-4.36, 6.19, 11.96], [-2.18, 7.74, 11.92], [-2.18, 9.25, 14.12], [-4.36, 10.79, 14.12], [-4.36, 6.17, 16.3], [-2.18, 7.71, 16.3], [-2.18, 9.25, 18.48], [-4.36, 10.79, 18.48], [-4.36, 6.17, 20.66], [-2.18, 7.71, 20.66], [-2.18, 9.25, 22.84], [-4.36, 10.79, 22.84], [-4.37, 6.11, 25.05], [-2.23, 7.7, 25.02], [-2.22, 9.09, 27.29], [-4.39, 10.7, 27.17], [-4.58, 6.12, 29.29], [-2.32, 7.52, 29.47], [-0.01, 0.49, 8.15], [-6.54, 7.9, 7.34], [-6.54, 9.22, 9.67], [0.0, 4.61, 9.8], [-0.0, 0.02, 11.96], [-6.54, 7.74, 11.92], [-6.54, 9.25, 14.12], [0.0, 4.62, 14.12], [0.0, 0.0, 16.3], [-6.54, 7.71, 16.3], [-6.54, 9.25, 18.48], [0.0, 4.62, 18.48], [-8.72, 6.17, 20.66], [-6.54, 7.71, 20.66], [2.18, 3.08, 22.84], [0.0, 4.62, 22.84], [4.34, 6.16, 25.02], [-6.54, 7.65, 24.93], [2.1, 3.12, 26.98], [0.02, 4.73, 27.16], [-0.15, 0.32, 28.94], [-6.61, 7.74, 29.07], [-0.01, 6.65, 8.15], [-2.18, 1.73, 7.34], [-2.18, 3.06, 9.67], [-4.36, 4.61, 9.8], [-0.0, 6.19, 11.96], [-2.18, 1.57, 11.92], [-2.18, 3.08, 14.12], [-4.36, 4.62, 14.12], [0.0, 6.17, 16.3], [-2.18, 1.54, 16.3], [-2.18, 3.08, 18.48], [-4.36, 4.62, 18.48], [0.0, 6.17, 20.66], [-2.18, 1.54, 20.66], [-2.18, 3.08, 22.84], [-4.36, 4.62, 22.84], [-0.01, 6.23, 24.98], [-2.17, 1.59, 25.1], [-2.13, 3.15, 27.33], [-4.42, 4.51, 27.21], [0.08, 6.29, 29.32], [-2.18, 1.82, 29.69], [3.6, 6.28, 52.41], [-1.21, 2.03, 53.16], [-6.75, 5.99, 50.72], [-2.17, 2.51, 51.29], [-6.54, 8.15, 51.34], [-4.34, 10.99, 51.09], [-1.08, 1.85, 49.38], [1.12, 2.52, 49.39], [3.25, 5.75, 49.29], [-5.41, 4.87, 49.24], [-2.18, 2.61, 47.47], [-6.53, 5.69, 47.47], [-4.32, 11.14, 47.46], [-6.57, 7.95, 47.46], [-5.42, 4.9, 45.67], [3.26, 5.7, 45.62], [1.08, 2.62, 45.62], [-1.06, 1.82, 45.57], [-6.54, 5.69, 43.78], [-2.17, 2.61, 43.78], [-6.5, 8.05, 43.77], [-4.4, 11.04, 43.78], [-1.06, 1.82, 41.98], [1.08, 2.62, 41.93], [3.26, 5.7, 41.93], [-5.42, 4.9, 41.88], [-2.18, 2.61, 40.09], [-6.53, 5.69, 40.09], [-4.32, 11.14, 40.09], [-6.57, 7.95, 40.09], [-5.42, 4.9, 38.3], [3.26, 5.7, 38.24], [1.08, 2.62, 38.24], [-1.06, 1.82, 38.19], [-6.59, 5.7, 36.44], [-2.15, 2.59, 36.34], [-6.52, 8.05, 36.43], [-4.44, 11.05, 36.34], [-1.09, 1.82, 34.47], [1.0, 2.63, 34.63], [3.35, 5.67, 34.35], [-5.43, 4.92, 34.58], [-4.42, 9.09, 33.03], [-6.41, 5.73, 32.73], [-4.22, 11.27, 32.43], [-6.48, 8.01, 32.87], [-5.13, 4.85, 31.14], [-1.26, 8.84, 31.25], [-2.94, 6.28, 52.41], [-3.39, 8.19, 53.16], [-0.21, 5.99, 50.72], [-4.35, 8.67, 51.29], [-0.0, 8.15, 51.34], [-2.16, 4.83, 51.09], [-3.26, 8.02, 49.38], [-1.06, 8.69, 49.39], [-3.29, 5.75, 49.29], [1.13, 4.87, 49.24], [-4.36, 8.77, 47.47], [0.01, 5.69, 47.47], [-2.14, 4.97, 47.46], [-0.04, 7.95, 47.46], [1.12, 4.9, 45.67], [-3.28, 5.7, 45.62], [-1.1, 8.78, 45.62], [-3.24, 7.98, 45.57], [-0.0, 5.69, 43.78], [-4.35, 8.77, 43.78], [0.04, 8.05, 43.77], [-2.22, 4.87, 43.78], [-3.24, 7.98, 41.98], [-1.1, 8.78, 41.93], [-3.28, 5.7, 41.93], [1.12, 4.9, 41.88], [-4.36, 8.77, 40.09], [0.01, 5.69, 40.09], [-2.14, 4.97, 40.09], [-0.04, 7.95, 40.09], [1.12, 4.9, 38.3], [-3.28, 5.7, 38.24], [-1.1, 8.78, 38.24], [-3.24, 7.98, 38.19], [0.01, 5.69, 36.4], [-4.38, 8.78, 36.42], [0.05, 8.05, 36.42], [-2.21, 4.87, 36.39], [-3.23, 7.98, 34.64], [-1.11, 8.82, 34.62], [-3.27, 5.66, 34.53], [1.16, 4.9, 34.53], [-2.22, 2.68, 32.42], [-0.1, 5.66, 32.83], [-2.21, 5.02, 32.64], [-0.03, 7.93, 32.84], [0.9, 4.91, 31.0], [1.47, 2.84, 31.07]], "largest_force_eV_per_A": 0.04}, "notes_on_the_results": {"warnings": ["Cu₂ZnGeS₄'s bare levels, and so the dipole, are those of its partly filled plane, and may be far from a real surface's. So may the line-up, where the crystals hardly bond."]}, "run_times": ["structure search with the learned potential PET-MAD and D3 (162 atoms): 247 s on 16 vCPUs (AMD EPYC).", "r²SCAN+rVV10 potentials and edges of a bulk crystal in our DFT code, 2 runs (2 to 8 atoms): 7 to 8 s each on 16 vCPUs (AMD EPYC).", "HSE06 band edges of a bulk crystal in our DFT code, 2 runs (2 to 8 atoms): 15 to 18 s each on 16 vCPUs (AMD EPYC).", "r²SCAN+rVV10 relaxation of a slab in our DFT code, 3 runs (66 to 162 atoms): 31 to 431 s each on 16 vCPUs (Intel Xeon).", "r²SCAN+rVV10 single point of a slab in our DFT code, 3 runs (66 to 162 atoms): 68 to 323 s each on 16 vCPUs (Intel Xeon)."]}